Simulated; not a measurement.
{"material": "R-3m SrCN₂(01-12) on F-43m InSb(110)", "family": "junctions of semiconductors and insulators", "design": {"substrate": "InSb", "film": "SrCN2", "fit": 1}, "method": "One abrupt interface between two stoichiometric slabs in vacuum, at 0 K, with the film strained to the substrate. Indices are on the axes of each space group's standard setting. Each crystal was relaxed beforehand in r²SCAN+rVV10 in VASP. The learned potential PET-MAD ranked its faces and endings, and with D3 chose the arrangement, and but for magnetic metals and some other magnets set the film's thinning and inner displacements and each slab's far face, which DFT holds as they are. r²SCAN+rVV10 in our DFT code (PAW, 480 eV, dipole correction) relaxed up to 6 Å on each side of the interface, and the same atoms of each slab alone, for up to three pairs of endings. The values are those of the pair with the highest work of separation less the cost of its two cuts, which is the potential's less what the bare slabs gain in DFT. Band edges are those of the unstrained bulk crystals in HSE06, plus any spin–orbit shift from r²SCAN in VASP, lined up by the atoms' potentials in each slab's middle, and followed to the interface along any field there.", "check_against_measurements": {"summary": "The valence offsets were compared with published measurements on 103 pairs, whatever face was measured, and the conduction offsets on 40, many of them derived from measured gaps. They were 0.91 and 0.93 eV off (root mean square). Half of the valence offsets were within 0.38 eV, but 19 missed by over 1 eV, and the worst by 3.9 eV. Sorted afterwards, those with a face that is said to be made neutral by a partly filled plane, or with a warning of a field, did no better than predicting no change, and those with a gap of over 6 eV were about 1.2 eV off. The work and the dipole are unchecked. About a fifth of the library was added after this comparison: most of its magnets, ordered alloys and semimetals, every crystal of over 24 atoms, and those with Pr, Nd or a noble gas.", "properties": {"valence offset": {"bar": "missed, with a mean error in a change of 0.92 eV, against a bar of 0.35 and 1.76 for predicting no change", "least_change_taken_as_resolved": "0.95 eV"}, "conduction offset": {"bar": "missed, with a mean error in a change of 0.70 eV, against a bar of 0.35 and 1.42 for predicting no change", "least_change_taken_as_resolved": "0.95 eV"}}}, "known_limit": "Our DFT code often warns that a k-mesh, which is shifted off Γ, lacks the crystal's symmetry. For 107 bulk crystals with that warning, the HSE06 gaps were within 0.1 eV of VASP's. Its effect on the slabs is untested.", "warnings": ["Nothing tests how far the two crystals would react in time, or whether this interface could be grown. Other faces, endings or oxygen contents can give very different values."], "caution": "Some of these results are doubtful; see the notes after them.", "substrate": {"formula": "InSb", "space_group": "F-43m", "lattice_lengths_A": [6.528, 6.528, 6.528], "face": "(110)", "cells_in_the_ending": 1, "outer_planes_before_relaxing": "InSb, InSb at 2.3 Å", "on_the_relaxed_bare_face": "each element's outermost atom lies at a depth of 0.0 Å for Sb and 0.8 Å for In", "hse06_gap_eV": 0.09, "r2scan_rvv10_gap_without_spin_orbit_coupling_eV": 0.09, "spin_orbit_coupling_included": true, "bare_ionisation_energy_eV": 4.59, "bare_electron_affinity_eV": 4.5}, "film": {"formula": "SrCN2", "space_group": "R-3m", "lattice_lengths_A": [3.952, 3.952, 15.122], "face": "(01-12)", "cells_in_the_ending": 1, "outer_planes_before_relaxing": "N, SrC at 0.5 Å, N at 1.0 Å", "on_the_relaxed_bare_face": "each element's outermost atom lies at a depth of 0.0 Å for N, 0.2 Å for C and 0.3 Å for Sr", "note": "The lattice lengths are the unstrained crystal's, and the bare levels the strained film's.", "hse06_gap_eV": 4.41, "r2scan_rvv10_gap_without_spin_orbit_coupling_eV": 3.46, "spin_orbit_coupling_included": true, "bare_ionisation_energy_eV": 5.04, "bare_electron_affinity_eV": 0.64}, "fit": "4 cells of SrCN₂(01-12) on 3 of InSb(110), with [2-1-10] along [1-1-2], in 90.4 Å² and 156 atoms; the film is strained by +2.2% and +1.1% in the plane and +0.3% along its normal", "values": {"valence_offset_eV": -1.27, "conduction_offset_eV": 3.05, "work_of_separation_J_per_m2": 0.37, "shortest_distance_across_A": 2.28, "interface_dipole_eV": -0.81, "alignment": "straddling (type I), with the lower conduction edge in InSb and the higher valence edge in InSb"}, "standard_errors": {}, "definitions": {"valence_offset_eV": "The film's valence edge less the substrate's.", "conduction_offset_eV": "The film's conduction edge less the substrate's.", "work_of_separation_J_per_m2": "The energy to part the interface into two relaxed slabs, with the film still strained.", "shortest_distance_across_A": "The shortest distance between an atom of the substrate and one of the film.", "interface_dipole_eV": "How far joining raises the film's levels against the substrate's, from where a common vacuum level puts them."}, "search": ["the learned potential PET-MAD, with D3's dispersion, relaxed 32 placings, and has a work of separation of 0.36 J/m² for this one", "InSb ends, before relaxing and in one cell of its face, in InSb, InSb at 2.3 Å", "SrCN₂ ends, before relaxing and in one cell of its face, in N, SrC at 0.5 Å, N at 1.0 Å"], "other_endings": [], "bonding": "shortest distance across 2.28 Å (N–In, the film's atom first); contacts within 1.17 times their covalent radii and 0.7 Å of both atoms' shortest: N–In 1.1 per nm² at 2.28 Å, Sr–Sb 2.2 per nm² at 3.45–3.49 Å, Sr–In 1.1 per nm² at 3.89 Å", "structure": {"cell_A": [[4.616, 6.528, 0.0], [-9.231, 6.528, 0.0], [0.0, 0.0, 53.76]], "symbols": "In Sb In Sb In Sb In Sb In Sb In Sb In Sb In Sb In Sb In Sb In Sb In Sb In Sb In Sb In Sb In Sb In Sb In Sb In Sb In Sb In Sb In Sb In Sb In Sb In Sb In Sb In Sb In Sb In Sb In Sb N Sr C N N Sr C N N Sr C N N Sr C N N Sr C N N Sr C N N Sr C N N Sr C N N Sr C N N Sr C N N Sr C N N Sr C N N Sr C N N Sr C N N Sr C N N Sr C N N Sr C N N Sr C N N Sr C N N Sr C N N Sr C N N Sr C N N Sr C N N Sr C N", "substrate_atoms": 60, "positions_from_the_learned_potential_A": [[-2.31, 10.26, 7.85], [-4.62, 11.63, 7.03], [-4.61, 6.47, 9.53], [-2.3, 8.11, 9.62], [-2.31, 9.79, 11.9], [-4.62, 11.42, 11.9], [-4.62, 6.53, 14.21], [-2.31, 8.16, 14.21], [-2.31, 9.79, 16.51], [-4.62, 11.42, 16.51], [-4.62, 6.53, 18.82], [-2.31, 8.16, 18.82], [-2.31, 9.79, 21.13], [-4.62, 11.42, 21.13], [-4.62, 6.53, 23.44], [-2.31, 8.16, 23.44], [-2.32, 9.74, 25.76], [-4.65, 11.33, 25.66], [-4.68, 6.98, 27.4], [-2.38, 8.34, 28.19], [2.3, 3.73, 7.85], [0.0, 5.1, 7.03], [-4.61, 13.0, 9.53], [-6.92, 8.11, 9.62], [2.31, 3.26, 11.9], [-0.0, 4.9, 11.9], [0.0, 0.0, 14.21], [-6.92, 8.16, 14.21], [-6.92, 9.79, 16.51], [-0.0, 4.9, 16.51], [0.0, 0.0, 18.82], [-6.92, 8.16, 18.82], [2.31, 3.26, 21.13], [-0.0, 4.9, 21.13], [0.0, 0.0, 23.44], [-6.92, 8.16, 23.44], [2.23, 3.22, 25.81], [-0.01, 4.95, 25.82], [0.02, 0.39, 27.45], [-6.95, 8.32, 28.28], [-2.31, 3.73, 7.85], [-4.62, 5.1, 7.03], [0.01, 6.47, 9.53], [2.31, 8.11, 9.62], [-2.31, 3.26, 11.9], [-4.62, 4.9, 11.9], [0.0, 6.53, 14.21], [-2.31, 1.63, 14.21], [-2.31, 3.26, 16.51], [-4.62, 4.9, 16.51], [0.0, 6.53, 18.82], [2.31, 8.16, 18.82], [-2.31, 3.26, 21.13], [-4.62, 4.9, 21.13], [0.0, 6.53, 23.44], [-2.31, 1.63, 23.44], [-2.25, 3.21, 25.79], [-4.61, 4.81, 25.68], [-0.03, 6.74, 28.07], [-2.25, 1.81, 28.22], [-1.39, 4.28, 46.73], [-1.52, 6.82, 46.46], [1.9, 6.85, 46.51], [2.89, 6.16, 46.24], [-1.58, 6.86, 43.89], [-1.79, 9.47, 43.56], [-0.63, 6.2, 43.47], [0.32, 5.54, 43.06], [-3.94, 6.03, 40.96], [0.48, 5.48, 40.42], [-0.68, 8.75, 40.42], [0.28, 8.2, 39.87], [0.65, 5.23, 37.84], [0.45, 7.95, 37.29], [-3.01, 7.95, 37.29], [-2.05, 7.4, 36.74], [-1.65, 4.63, 34.68], [-1.9, 7.23, 34.18], [1.54, 7.21, 34.27], [2.48, 6.54, 33.85], [-1.85, 7.13, 31.52], [2.33, 6.72, 31.29], [-1.01, 6.55, 30.85], [-0.13, 5.96, 30.2], [-6.01, 7.54, 46.73], [-6.14, 10.09, 46.46], [-2.72, 10.12, 46.51], [-1.73, 9.42, 46.24], [-6.2, 10.12, 43.89], [2.82, 6.21, 43.56], [-5.25, 9.46, 43.47], [-4.3, 8.8, 43.06], [0.68, 2.77, 40.96], [-4.14, 8.75, 40.42], [-5.29, 12.01, 40.42], [-4.34, 11.46, 39.87], [-3.96, 8.49, 37.84], [-4.16, 11.21, 37.29], [1.61, 4.68, 37.29], [2.56, 4.14, 36.74], [-6.32, 7.87, 34.66], [2.75, 3.94, 34.13], [-3.02, 10.5, 34.24], [-2.08, 9.83, 33.81], [2.5, 4.15, 31.44], [-2.23, 9.95, 31.24], [-5.71, 9.98, 31.36], [-4.71, 9.28, 31.35], [0.92, 7.54, 46.73], [-3.83, 3.56, 46.46], [-0.41, 3.59, 46.51], [0.58, 2.9, 46.24], [-3.89, 3.6, 43.89], [-4.1, 6.21, 43.56], [-2.94, 2.94, 43.47], [-1.99, 2.28, 43.06], [-1.63, 9.29, 40.96], [-1.83, 2.22, 40.42], [-2.99, 5.48, 40.42], [-2.03, 4.94, 39.87], [-1.66, 1.97, 37.84], [-1.85, 4.68, 37.29], [-5.32, 4.68, 37.29], [-4.36, 4.14, 36.74], [0.6, 7.88, 34.68], [-4.15, 3.94, 34.13], [-0.71, 3.99, 34.2], [0.22, 3.35, 33.72], [-4.38, 4.17, 31.37], [0.06, 3.31, 31.1], [-3.38, 3.46, 31.46], [-2.4, 2.75, 31.65], [-3.7, 10.81, 46.73], [-8.44, 6.82, 46.46], [-5.03, 6.85, 46.51], [-4.04, 6.16, 46.24], [-8.5, 6.86, 43.89], [0.51, 2.94, 43.56], [-7.56, 6.2, 43.47], [-6.61, 5.54, 43.06], [2.98, 6.03, 40.96], [-6.45, 5.48, 40.42], [-7.6, 8.75, 40.42], [-6.65, 8.2, 39.87], [-6.27, 5.23, 37.84], [-6.47, 7.95, 37.29], [-0.7, 1.42, 37.29], [0.25, 0.87, 36.74], [-3.97, 11.16, 34.65], [0.39, 0.72, 34.14], [-5.36, 7.22, 34.24], [-4.41, 6.57, 33.82], [0.19, 0.77, 31.45], [-4.59, 6.73, 31.27], [-8.03, 6.61, 31.25], [-7.01, 5.96, 31.1]], "relaxed_positions_A": [[-2.31, 10.26, 7.85], [-4.62, 11.63, 7.03], [-4.61, 6.47, 9.53], [-2.3, 8.11, 9.62], [-2.31, 9.79, 11.9], [-4.62, 11.42, 11.9], [-4.62, 6.53, 14.21], [-2.31, 8.16, 14.21], [-2.31, 9.79, 16.51], [-4.62, 11.42, 16.51], [-4.62, 6.53, 18.82], [-2.31, 8.16, 18.82], [-2.31, 9.79, 21.13], [-4.62, 11.42, 21.13], [-4.62, 6.53, 23.44], [-2.31, 8.16, 23.44], [-2.33, 9.74, 25.77], [-4.65, 11.34, 25.68], [-4.68, 6.98, 27.41], [-2.38, 8.36, 28.2], [2.3, 3.73, 7.85], [0.0, 5.1, 7.03], [-4.61, 13.0, 9.53], [-6.92, 8.11, 9.62], [2.31, 3.26, 11.9], [0.0, 4.9, 11.9], [0.0, 0.0, 14.21], [-6.92, 8.16, 14.21], [-6.92, 9.79, 16.51], [0.0, 4.9, 16.51], [0.0, 0.0, 18.82], [-6.92, 8.16, 18.82], [2.31, 3.26, 21.13], [0.0, 4.9, 21.13], [0.0, 0.0, 23.44], [-6.92, 8.16, 23.44], [2.23, 3.22, 25.8], [-0.01, 4.96, 25.83], [0.01, 0.41, 27.49], [-6.95, 8.36, 28.29], [-2.31, 3.73, 7.85], [-4.62, 5.1, 7.03], [0.01, 6.47, 9.53], [2.31, 8.11, 9.62], [-2.31, 3.26, 11.9], [-4.62, 4.9, 11.9], [0.0, 6.53, 14.21], [-2.31, 1.63, 14.21], [-2.31, 3.26, 16.51], [-4.62, 4.9, 16.51], [0.0, 6.53, 18.82], [2.31, 8.16, 18.82], [-2.31, 3.26, 21.13], [-4.62, 4.9, 21.13], [0.0, 6.53, 23.44], [-2.31, 1.63, 23.44], [-2.24, 3.22, 25.78], [-4.61, 4.8, 25.68], [-0.03, 6.76, 28.07], [-2.27, 1.85, 28.24], [-1.39, 4.28, 46.69], [-1.51, 6.82, 46.42], [1.9, 6.85, 46.47], [2.89, 6.16, 46.21], [-1.57, 6.86, 43.85], [-1.79, 9.47, 43.52], [-0.63, 6.2, 43.44], [0.32, 5.54, 43.02], [-3.93, 6.03, 40.93], [0.48, 5.48, 40.38], [-0.67, 8.75, 40.38], [0.28, 8.2, 39.83], [0.66, 5.23, 37.8], [0.46, 7.95, 37.25], [-3.0, 7.95, 37.25], [-2.05, 7.4, 36.7], [-1.64, 4.64, 34.65], [-1.9, 7.23, 34.18], [1.55, 7.19, 34.26], [2.5, 6.52, 33.85], [-1.86, 7.14, 31.51], [2.32, 6.72, 31.31], [-1.01, 6.56, 30.86], [-0.12, 5.97, 30.2], [-6.0, 7.54, 46.69], [-6.13, 10.08, 46.42], [-2.71, 10.12, 46.47], [-1.72, 9.42, 46.21], [-6.19, 10.12, 43.85], [2.83, 6.2, 43.52], [-5.24, 9.46, 43.44], [-4.29, 8.8, 43.02], [0.68, 2.77, 40.93], [-4.13, 8.75, 40.38], [-5.29, 12.01, 40.38], [-4.33, 11.46, 39.83], [-3.96, 8.49, 37.8], [-4.16, 11.21, 37.25], [1.61, 4.68, 37.25], [2.57, 4.14, 36.7], [-6.32, 7.87, 34.63], [2.76, 3.93, 34.12], [-3.01, 10.5, 34.23], [-2.07, 9.82, 33.82], [2.51, 4.15, 31.43], [-2.24, 9.97, 31.25], [-5.71, 9.98, 31.35], [-4.71, 9.27, 31.35], [0.92, 7.54, 46.69], [-3.82, 3.56, 46.42], [-0.41, 3.59, 46.47], [0.59, 2.89, 46.21], [-3.88, 3.6, 43.85], [-4.1, 6.2, 43.52], [-2.94, 2.93, 43.44], [-1.99, 2.27, 43.02], [-1.63, 9.29, 40.93], [-1.82, 2.22, 40.38], [-2.98, 5.48, 40.38], [-2.02, 4.94, 39.83], [-1.65, 1.97, 37.8], [-1.85, 4.68, 37.25], [-5.31, 4.68, 37.25], [-4.36, 4.14, 36.7], [0.6, 7.87, 34.65], [-4.14, 3.93, 34.13], [-0.7, 3.99, 34.19], [0.24, 3.35, 33.71], [-4.39, 4.16, 31.35], [0.04, 3.34, 31.12], [-3.38, 3.45, 31.45], [-2.4, 2.74, 31.66], [-3.69, 10.81, 46.69], [-8.44, 6.82, 46.42], [-5.02, 6.85, 46.47], [-4.03, 6.16, 46.21], [-8.5, 6.86, 43.85], [0.52, 2.94, 43.52], [-7.55, 6.2, 43.44], [-6.6, 5.54, 43.02], [2.99, 6.03, 40.93], [-6.44, 5.48, 40.38], [-7.6, 8.75, 40.38], [-6.64, 8.2, 39.83], [-6.27, 5.23, 37.8], [-6.46, 7.95, 37.25], [-0.7, 1.42, 37.25], [0.26, 0.87, 36.7], [-3.96, 11.17, 34.63], [0.39, 0.72, 34.13], [-5.36, 7.21, 34.24], [-4.4, 6.55, 33.83], [0.18, 0.78, 31.41], [-4.58, 6.72, 31.28], [-8.03, 6.63, 31.24], [-7.01, 5.96, 31.11]], "largest_force_eV_per_A": 0.055}, "notes_on_the_results": {"warnings": ["r²SCAN inverts InSb's bands, at least with spin–orbit coupling, so its shifts are those of its p and s levels at Γ, which were told apart once beforehand. Its edges are less sure for that.", "In the slab of SrCN₂, the elements' potentials have shifted from the bulk's by amounts that differ by 0.38 eV, and their mean places its edges.", "The joined cell has rearranged, moving an atom of N in SrCN₂ by 1.3 Å, and another search could end elsewhere."]}, "run_times": ["structure search with the learned potential PET-MAD and D3 (156 atoms): 443 s on 16 vCPUs (AMD EPYC).", "r²SCAN+rVV10 potentials and edges of a bulk crystal in our DFT code, 2 runs (2 to 4 atoms): 5 to 8 s each on 16 vCPUs (AMD EPYC).", "HSE06 band edges of a bulk crystal in our DFT code, 2 runs (2 to 4 atoms): 6 s each on 16 vCPUs (AMD EPYC).", "r²SCAN+rVV10 relaxation of a slab in our DFT code, 3 runs (60 to 156 atoms): 57 to 322 s each on 16 vCPUs (AMD EPYC).", "r²SCAN+rVV10 single point of a slab in our DFT code, 3 runs (60 to 156 atoms): 41 to 230 s each on 16 vCPUs (AMD EPYC, Intel Xeon)."]}